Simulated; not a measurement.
{"reaction": "NbH2Cl3 + BH3 → NbH3Cl2 + BH2Cl", "what": "Exchange of ligands in the gas: Cl on Nb changes places with H on the B of BH3.", "about": "One reaction of two uncharged molecules in the gas. The first is a precursor for atomic layer or chemical vapour deposition, a fragment of one or the product of its earlier exchanges, and the other a co-reactant, etchant, by-product or radical that it may meet. Such reactions run where doses overlap, and are only analogues of those on a surface. The reaction was listed by rule, so the same pair may react faster in another way, and its molecules may never have been made. Each is taken as a monomer, though some, such as BH3 and many of Al's, dimerise. Formulas show which atoms are joined, and no multiple bonds.", "method": {"program": "PySCF 2.15.1, in Gaussian basis sets with density fitting. Elements beyond Kr have scalar-relativistic core potentials, and lighter ones no relativity.", "search": "The learned potential OrbMol-v2 searched each molecule's shapes, conformers and spins. It sought the path from random guesses with the bonds half made, and by drawing the free molecules together, and followed each saddle down on both sides. Isomers of one complex are taken to interconvert freely.", "structures": "The lowest few forms of each molecule and the lowest path's saddles were relaxed in ωB97X-D3(BJ), in def2-TZVP with def2-SVP on C and H. So were that path's intermediates, and the reactants' complex and the deepest one where the potential binds them by over 34 kJ/mol, in one whole spin. That functional also gave the harmonic vibrations (by finite differences), the dipoles, the Mayer bond orders and the Hirshfeld charges, whose free atoms are spherical, spin-restricted Hartree–Fock ones.", "energies": "Single points on those structures in def2-TZVPD, with no counterpoise correction. ωB97M-V is the main method, and each molecule has the spin that is lowest in it. Open shells are unrestricted, and so is a singlet saddle, pair's complex or molecule with a partly filled d shell, where ωB97X-D3(BJ) finds that lower. Those states were tested for stability only in that functional, from which the others start. The d⁰ molecules of Cr, Ru and Os were tested too, unless a doubt says otherwise, but are taken as open shells only where all four functionals prefer that by 8 kJ/mol or more, since exact exchange favours it. Other singlet molecules are restricted and untested. r²SCAN has no exact exchange, and usually puts barriers too low. Spin–orbit coupling is left out, but for the levels of free O, OH and halogen atoms, which are from separate first-order PBE0 runs in our DFT code.", "CCSD(T)": "On restricted Hartree–Fock orbitals with a frozen core, in def2-TZVPP, plus MP2's change on going to def2-QZVPP. It isn't extrapolated to a complete basis. Transition metals' outer s and p shells, and the d shells of Ga to Br and In to I, are correlated in these valence bases with no counterpoise correction, which overbinds their saddles and complexes (by up to 26 kJ/mol, or 39%, in a few tests in MP2).", "thermal_terms": "Ideal gases at 1 bar, of rigid rotors with unscaled harmonic vibrations, each in one conformer. The entropy of modes under about 100 cm⁻¹ is damped by Grimme's formula. All the methods share these terms.", "rates": "Transition-state theory from the free reactants over each saddle, with Eckart's tunnelling. That is in series with their meeting, as hard spheres 5 Å across, and with the products' parting, by detailed balance with such a meeting (or for a single product, with its falling apart at kT/h). They're forward rates, in the limit of high pressure, with any complex in a steady state. An error of 10 kJ/mol changes one eightfold at 300 °C. The shared entropies' error can be tenfold too, and isn't in the spread."}, "known_errors": ["Against measurements on small molecules, ωB97M-V missed three of our five marks. Its reaction enthalpies are off by 7 kJ/mol on average (8%) in 27 cases with no transition metal, which passed, and by 20 (24%) in 14 with one, which missed. Its 16 rates of abstraction are off threefold on average, which passed. Its 12 other rates are off twentyfold, and their changes between like cases by 106%, which missed. The worst are its only two of transition metals: Ti(NMe2)4 with NH3 is ten million times too slow, for no known reason, and Fe(CO)4 with H2, which changes spin, 20,000 times too fast. Its 20 activation energies are off by 7 kJ/mol (42%), which missed. In that order CCSD(T), which lacks that Ti case, is off by 6%, 16%, elevenfold, eightfold and 21%. Four more cases have no calculated rate. Nearly all the rates are of silanes and germanes, and none is of Mo, W, Ru, Rh or Ir, nor of an exchange between centres, a silylation, an addition to an oxo or a transfer of O.", "In 47 random cases with a rate, most of them small, a separate search from other random starts gave one over ten times higher in 1 (2%), by 300,000 times, and over ten times lower in 2.", "DFT refines only the potential's lowest saddle for a stage, unless that fails. "], "molecules": {"NbH2Cl3": {"spin": "singlet", "reacting_bonds": ["Nb–Cl 2.30 Å, order 1.08"], "charges_e": ["Nb +0.67"], "dipole_D": 1.11, "symmetry_number": 1}, "BH3": {"spin": "singlet", "reacting_bonds": ["B–H 1.20 Å, order 0.98"], "charges_e": ["B +0.18"], "dipole_D": 0.0, "symmetry_number": 6}, "NbH3Cl2": {"spin": "singlet", "reacting_bonds": ["Nb–H 1.70 Å, order 0.94"], "charges_e": ["Nb +0.62"], "dipole_D": 0.76, "symmetry_number": 2}, "BH2Cl": {"spin": "singlet", "reacting_bonds": ["B–Cl 1.74 Å, order 1.32"], "charges_e": ["B +0.17"], "dipole_D": 0.64, "symmetry_number": 2}}, "reaction_enthalpy_at_298_K_kJ_mol": {"ωB97M-V": 24.3, "PW6B95-D3(BJ)": 30.6, "PBE0-D3(BJ)": 28.2, "r²SCAN-D4": 36.4, "CCSD(T)": 29.8, "range": "12.1 kJ/mol, 41% of their mean size", "signs": "agree"}, "of_which_zero_point_kJ_mol": 1.5, "reaction_entropy_at_298_K_J_mol_K": 6.5, "ωB97M-V_reaction_free_energy_at_1_bar_kJ_mol": {"100 °C": 21.6, "200 °C": 20.5, "300 °C": 19.4, "400 °C": 18.3}, "paths": [{"whole_spin": "singlet", "tries": 64, "path": "The lowest found. A lower one may exist.", "stages": [{"no_barrier": "On the potential the free reactants can fall together into an intermediate with both the old and the new bonds with no barrier. ωB97X-D3(BJ) single points at 20 places on that approach, from +1 to -84 kJ/mol over those molecules in their lowest spins, show none over 4 kJ/mol, though one between two of them wouldn't show, and that functional and basis tend to bind more than ωB97M-V does."}, {"no_barrier": "On the potential the free products can fall together into an intermediate with both the old and the new bonds with no barrier. ωB97X-D3(BJ) single points at 23 places on that approach, from +1 to -155 kJ/mol over those molecules in their lowest spins, show none over 4 kJ/mol, though one between two of them wouldn't show, and that functional and basis tend to bind more than ωB97M-V does."}], "lowest_complexes_found": [{"what": "the reactants' complex", "enthalpy_over_the_free_reactants_at_298_K_kJ_mol": {"ωB97M-V": -155.0, "PW6B95-D3(BJ)": -176.7, "PBE0-D3(BJ)": -181.4, "r²SCAN-D4": -180.6, "range": "26.4 kJ/mol, 15% of their mean size", "signs": "agree"}, "entropy_at_298_K_J_mol_K": -171.4, "parting": ["Nb–Cl 2.28 Å, order 1.13", "B–H 1.27 Å, order 0.61"], "forming": ["Nb–H 1.96 Å, order 0.32", "B–Cl 3.38 Å, order 0.00"], "other_bonds_between_the_two": ["Nb–B 2.20 Å, order 0.70", "Nb–H 2.10 Å, order 0.23", "H–B 1.27 Å, order 0.61"], "charge_on_the_first_reactants_atoms_e": 0.11}, {"what": "an intermediate with both the old and the new bonds", "enthalpy_over_the_free_reactants_at_298_K_kJ_mol": {"ωB97M-V": -91.4, "PW6B95-D3(BJ)": -105.1, "PBE0-D3(BJ)": -110.8, "r²SCAN-D4": -101.1, "range": "19.4 kJ/mol, 19% of their mean size", "signs": "agree"}, "entropy_at_298_K_J_mol_K": -163.3, "parting": ["Nb–Cl 2.48 Å, order 0.52", "B–H 1.27 Å, order 0.67"], "forming": ["Nb–H 1.97 Å, order 0.29", "B–Cl 1.92 Å, order 0.83"], "other_bonds_between_the_two": ["Nb–B 2.29 Å, order 0.44", "Nb–H 2.08 Å, order 0.20"], "charge_on_the_first_reactants_atoms_e": 0.08}]}], "rates": {"no_saddle": "The methods enter only by the reaction's free energy, so their agreement says nothing of the rate's error.", "°C": [100, 200, 300, 400], "log10_rate_constant_cm3_per_molecule_and_s": {"ωB97M-V": [-12.5, -11.7, -11.1, -10.7], "PW6B95-D3(BJ)": [-13.3, -12.4, -11.7, -11.2], "PBE0-D3(BJ)": [-13.0, -12.1, -11.5, -11.0], "r²SCAN-D4": [-14.1, -13.0, -12.2, -11.7], "CCSD(T)": [-13.2, -12.3, -11.6, -11.2], "range": [1.6, 1.3, 1.1, 1.0]}, "ωB97M-V_log10_chance_per_collision": [-3.2, -2.5, -2.0, -1.7], "ωB97M-V_limited_at_300_°C_by": "the products' parting, so this is only a ceiling, and the need to line up can make the real rate far lower"}, "doubts": ["Some of these results are doubtful; see the notes after them."], "notes_on_the_results": {"doubts": ["At 100 °C and 1 bar a complex's free energy in ωB97M-V is 91 kJ/mol under both the free reactants' and the products'. So once collisions have cooled it the pair can be held there, and the products may come far more slowly than this rate, which counts only free reactants."]}, "run_times": ["search over shapes, conformers and spins, with the learned potential OrbMol-v2, 4 runs (4 to 6 atoms): 12 to 40 s each on 4 vCPUs (AMD EPYC, Intel Xeon).", "ωB97X-D3(BJ) relaxations and vibrations, and single points in four functionals, in PySCF, 3 runs (6 atoms): 110 to 297 s each on 8 vCPUs (AMD EPYC).", "search for forms with the ligands in other places, with the learned potential OrbMol-v2, 2 runs (6 atoms): 25 s each on 4 vCPUs (AMD EPYC).", "ωB97X-D3(BJ) relaxations and vibrations, and single points in four functionals, in PySCF, 3 runs (4 to 6 atoms): 14 to 125 s each on 4 vCPUs (AMD EPYC).", "search for a reaction's path, with the learned potential OrbMol-v2 (10 atoms): 164 s on 16 vCPUs (AMD EPYC).", "ωB97X-D3(BJ) single points along a path, in PySCF, 2 runs (10 atoms): 134 to 269 s each on 8 vCPUs (AMD EPYC).", "ωB97X-D3(BJ) relaxation of a complex, its vibrations, and single points in four functionals, in PySCF, 2 runs (10 atoms): 340 to 453 s each on 8 vCPUs (AMD EPYC).", "CCSD(T) in a triple-zeta basis, and MP2 in that and a quadruple-zeta one, in PySCF, 2 runs (6 atoms): 133 to 406 s each on 8 vCPUs (AMD EPYC).", "CCSD(T) in a triple-zeta basis, and MP2 in that and a quadruple-zeta one, in PySCF, 2 runs (4 atoms): 5 to 42 s each on 4 vCPUs (AMD EPYC)."]}